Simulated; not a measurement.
{"formula": "FrAuI3", "space_group": "I4/mmm", "property": "orbital make-up of the electronic states", "method": {"name": "r²SCAN+rVV10, with Löwdin's projections of the states", "program": "our DFT code", "known_error": "In our tests on 61 crystals, our DFT code and VASP agreed within 0.05 eV on a centre and 1 point on a share nine times in ten, but another choice of orbitals often changes a share by 10 to 60% of itself, and typically moves a centre by 0.1 eV, or by 0.3 for an early metal's d and 0.7 for a metal's p."}, "notes": ["Our DFT code projects the states on free atoms' orbitals, made orthogonal by Löwdin's method, and our own script averages over energy, so counts and shares are approximate.", "A shell's centre is the mean energy of the middle 80% of its filled states, over all its element's atoms, and its marks are the means around their 10% and 90% points. Its count includes its share of the bonds, so a formally empty shell has one too.", "Energies are from the valence-band top, and states are counted down to −12 eV, or −17 for I 5p. A shell may have gaps between its marks, so its centre is a mean and needn't be a level. Weight in a distant band can pull a mark far out, and the centre too.", "The shares of the highest filled and the lowest empty state are means over any states that are degenerate with them. Those within 0.3 eV can differ, since a flatter band nearby can outweigh that state.", "The rest of the states lies in shells that aren't named, such as most elements' outer s, or in no orbital, as between the atoms. Most metals' empty p shells aren't projected on, so their neighbours' counts and shares take in part of that weight.", "These states are calculated without spin–orbit coupling, which would split Au 5d and I 5p.", "The remaining notes are on the crystal's structure and ground state.", "Nearly all the compounds of Fr from which the hull is built are copies of like elements' compounds, so a missing competing phase is likelier than usual."], "caution": "The crystal's structure or ground state is in some doubt; see the notes after the results.", "values": {"filled_shells": {"Au 5d": {"electrons_per_atom": 9.5, "centre_eV": -3.61, "lower_mark_eV": -5.0, "upper_mark_eV": -1.5}, "I 5p": {"electrons_per_atom": 5.4, "centre_eV": -1.78, "lower_mark_eV": -4.5, "upper_mark_eV": -0.6}}, "shares_within_0.3_eV_of_the_valence_band_top_percent": {"I 5p": 65, "Au 5d": 19, "the rest": 15}, "shares_within_0.3_eV_of_the_conduction_band_bottom_percent": {"I 5p": 72, "Au 5d": 22, "the rest": 6}, "shares_of_the_highest_filled_state_percent": {"I 5p": 58, "Au 5d": 23, "the rest": 19}, "shares_of_the_lowest_empty_state_percent": {"I 5p": 74, "Au 5d": 21, "the rest": 5}}, "structure": {"cell": {"a": 8.248, "c": 12.048}, "sites": [["Fr", "4d", 0, 0.5, 0.25], ["Au", "2a", 0, 0, 0], ["Au", "2b", 0, 0, 0.5], ["I", "4e", 0, 0, 0.2171], ["I", "8h", 0.2698, 0.2698, 0]], "relaxed_in": "r²SCAN+rVV10", "starting_structure": "a guess, made by putting other elements into another crystal's structure, with its cell estimated from like compounds, by learned potentials and a fit to DFT's volumes"}, "ground_state": {"method": "r²SCAN+rVV10", "program": "our DFT code", "energy_above_hull_meV_per_atom": 0, "magnetic_order": "none"}, "notes_on_the_results": {"notes": ["The remaining notes are on the crystal's structure and ground state.", "In our tests on compounds of Rh, Ir, Pd, Pt or Au with oxygen or a halogen, so narrow a gap in r²SCAN+rVV10 was typically 45 to 65% narrower than HSE06's, which may itself be too wide."]}, "run_times": {"this_property": ["Our DFT code, r²SCAN+rVV10 single point with density of states (10 atoms, 5×5×5 k-mesh, 9×9×9 k-mesh for the density of states): 23 s on 16 vCPUs (AMD EPYC)."]}}